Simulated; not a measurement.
{"formula": "Ba2AuGa7", "space_group": "P4mm", "property": "Bader charges", "method": {"name": "r²SCAN, with Bader's analysis of the density", "program": "our DFT code", "known_error": "In our tests on over 100 crystals, our DFT code's and VASP's mean charges of an element differed by 0.01 e in the median, and by about 0.3 e at most, in perchlorates, where our DFT code's match a calculation with all the electrons."}, "notes": ["Sites are numbered by element in the order of the structure's list, and are given only where an element's atoms differ by 0.05 e or more.", "A Bader charge is not an oxidation state: in a salt it's usually smaller, and in an alloy it also counts how the atoms share the space.", "Our own script averages the atoms' charges, and gives any maximum of the density on a bond between two like atoms of a non-metal or metalloid to those atoms.", "Electrons between the atoms, as in an electride, count as an atom's unless the density has a maximum there.", "The values leave out spin–orbit coupling."], "values": {"mean_charges_e": {"Ba": 1.24, "Au": -1.12, "Ga": -0.19}, "charges_of_unlike_sites_e": {"Ba1": 1.2, "Ba2": 1.27, "Ga1": -0.22, "Ga2": -0.43, "Ga3": -0.4, "Ga4": 0.08, "Ga5": -0.23}, "mean_basin_volumes_Å3": {"Ba": 25.9, "Au": 27.3, "Ga": 20.8}}, "structure": {"cell": {"a": 4.533, "c": 10.946}, "sites": [["Ba", "1a", 0, 0, 0], ["Ba", "1b", 0.5, 0.5, 0.5022], ["Au", "1a", 0, 0, 0.3729], ["Ga", "1a", 0, 0, 0.616], ["Ga", "1b", 0.5, 0.5, 0.1175], ["Ga", "1b", 0.5, 0.5, 0.8769], ["Ga", "2c", 0.5, 0, 0.2494], ["Ga", "2c", 0.5, 0, 0.7493]], "relaxed_in": "r²SCAN", "starting_structure": "a guess, made by putting other elements into another crystal's structure, and relaxing or resizing it with learned potentials"}, "ground_state": {"method": "r²SCAN", "program": "our DFT code", "energy_above_hull_meV_per_atom": 6, "magnetic_order": "none"}, "run_times": {"this_property": ["Our DFT code, r²SCAN single point with Bader charges (10 atoms, 384 k-points): 33 s on 4 vCPUs (AMD EPYC)."]}}